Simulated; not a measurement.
{"formula": "Ca4Al3Sn", "space_group": "Pmm2", "property": "orbital make-up of the electronic states", "method": {"name": "r²SCAN, with Löwdin's projections of the states", "program": "our DFT code", "known_error": "In our tests on 61 crystals, our DFT code and VASP agreed within 0.05 eV on a centre and 1 point on a share nine times in ten, but another choice of orbitals often changes a share by 10 to 60% of itself, and typically moves a centre by 0.1 eV, or by 0.3 for an early metal's d and 0.7 for a metal's p."}, "notes": ["Our DFT code projects the states on free atoms' orbitals, made orthogonal by Löwdin's method, and our own script averages over energy, so counts and shares are approximate.", "A shell's centre is the mean energy of the middle 80% of its filled states, over all its element's atoms, and its marks are the means around their 10% and 90% points. Its count includes its share of the bonds, so a formally empty shell has one too.", "Energies are from the Fermi level, and states are counted down to −17 eV. A shell may have gaps between its marks, so its centre is a mean and needn't be a level. Weight in a distant band can pull a mark far out, and the centre too.", "Densities of states are of both spins, and are converged to about 5%, except beside narrow peaks and in dips. Those at the Fermi level are averaged over about 0.1 eV, so beside a steep edge they take in its tail.", "The rest of the states lies in shells that aren't named, such as most elements' outer s, or in no orbital, as between the atoms. Most metals' empty p shells aren't projected on, so their neighbours' counts and shares take in part of that weight.", "The empty d shell of Ca is projected on for the shares, and not for the counts.", "The d shell of Ca is wide enough to take in part of the neighbours' states, so its weight at the Fermi level can be too high.", "These states are calculated without spin–orbit coupling, which would split Sn 5p."], "values": {"filled_shells": {"Al 3p": {"electrons_per_atom": 2.9, "centre_eV": -1.59, "lower_mark_eV": -4.7, "upper_mark_eV": -0.3}, "Sn 5s": {"electrons_per_atom": 1.5, "centre_eV": -7.34, "lower_mark_eV": -8.5, "upper_mark_eV": -3.6}, "Sn 5p": {"electrons_per_atom": 3.7, "centre_eV": -2.01, "lower_mark_eV": -4.5, "upper_mark_eV": -0.7}}, "states_at_the_fermi_level_per_eV_per_atom": 0.52, "mean_states_per_eV_per_atom_in_ranges_from_the_fermi_level": {"−1.5 to 0 eV": 0.66, "−0.3 to 0 eV": 0.52, "0 to 0.3 eV": 0.49, "0 to 1.5 eV": 0.54}, "shares_at_the_fermi_level_percent": {"Al 3p": 49, "Ca 3d": 37, "Sn 5p": 5, "the rest": 9}, "states_at_the_fermi_level_per_eV_per_atom_of_its_element": {"Ca 3d": 0.38, "Al 3p": 0.68, "Sn 5s": 0.015, "Sn 5p": 0.22}}, "structure": {"cell": {"a": 4.411, "b": 4.605, "c": 11.445}, "sites": [["Ca", "1a", 0, 0, 0], ["Ca", "1b", 0, 0.5, 0.5021], ["Ca", "1c", 0.5, 0, 0.2856], ["Ca", "1d", 0.5, 0.5, 0.7814], ["Al", "1a", 0, 0, 0.7046], ["Al", "1b", 0, 0.5, 0.2145], ["Al", "1c", 0.5, 0, 0.5802], ["Sn", "1d", 0.5, 0.5, 0.0691]], "relaxed_in": "r²SCAN", "starting_structure": "a guess, made by putting other elements into a known structure and scaling its cell"}, "ground_state": {"method": "r²SCAN", "program": "our DFT code", "energy_above_hull_meV_per_atom": 97, "magnetic_order": "none"}, "notes_on_the_results": {"notes": ["Within 1.5 eV of the Fermi level the density of states, per eV and atom and averaged over about 0.1 eV, is highest (0.84) at −0.80 eV. It stays above half of that from −1.73 to +0.28 eV, which reaches beyond those 1.5 eV. Within 1.5 eV of the Fermi level it is lowest (0.36) at +0.45 eV."]}, "run_times": {"this_property": ["Our DFT code, r²SCAN single point with density of states, 2 runs (8 atoms, 192 k-points, 1,260-point k-mesh for the density of states): 32 to 38 s each on 16 vCPUs (AMD EPYC).", "Of these, the runs added for the analysis of the shells (methods run: r²SCAN) used 10 vCPU-minutes.", "Of these, the runs added for the analysis of the Fermi level (methods run: r²SCAN) used 8.5 vCPU-minutes.", "A calculation may also rest on runs that weren't added for it."]}}